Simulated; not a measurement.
{"series": "Metals in fluorosilicate glass (SiOF) with 7% F", "what_changes": "the metal", "about": "These values are gathered from the members' own records, and the series may have further members that aren't given here. A pair of members is compared in the methods that have both. The methods disagree on it if two put it in opposite orders, each by more than any stated margin, and it's otherwise too close to tell if one is within that margin. Signs are counted likewise. A percentage is null where the mean size is within the margin. Agreement between methods doesn't show that they're right.", "quantities": [{"quantity": "the energy of solution from its own crystal, at the stablest charge with the Fermi level at mid-gap, in eV", "methods_and_checks": ["Plane-wave PAW DFT, at Γ, as means over one to four periodic amorphous cells. The cells were quenched by a learned potential, or built by bond switching with an assumed chemistry and annealed by one, and then relaxed by DFT. r²SCAN found the structures. The other methods are single points at its lowest sites and its one or two highest tops, and may themselves prefer others. DD-PBE0 is PBE0 with 1/ε∞ of exact exchange. The guest is one added atom, and a charge is the whole cell's. No energy of solution was checked against a measurement. Mid-gap is at another absolute energy in each film. A missed site leaves an energy too high, most often for a metal that reacts with the film."], "members": [{"member": "Li", "note": "Its charge is +1. r²SCAN's cells give -2.01, -1.92 and -1.84.", "r²SCAN": -1.92, "r²SCAN+rVV10": -2.01, "PBEsol": -1.81}, {"member": "Be", "note": "Its charge is 0. r²SCAN's cells give 0.67, 0.43 and 0.78. No lower charge than the stablest was tried.", "r²SCAN": 0.63, "r²SCAN+rVV10": 0.59, "PBEsol": 0.68}, {"member": "Na", "r²SCAN": -1.91, "r²SCAN+rVV10": -2.03, "PBEsol": -1.71}, {"member": "Mg", "note": "Its charge is +2. r²SCAN's cells give -0.17, 0.00 and 0.04.", "r²SCAN": -0.04, "r²SCAN+rVV10": -0.23, "PBEsol": 0.09}, {"member": "Al", "note": "Its charge is +1. r²SCAN's cells give 1.56, 1.36 and 1.09.", "r²SCAN": 1.34, "r²SCAN+rVV10": 1.2, "PBEsol": 1.35}, {"member": "K", "note": "Its charge is +1. r²SCAN's cells give -2.62, -2.59 and -2.43.", "r²SCAN": -2.55, "r²SCAN+rVV10": -2.74, "PBEsol": -2.32}, {"member": "Ca", "note": "Its charge is +2. r²SCAN's cells give -1.98, -2.02 and -1.87.", "r²SCAN": -1.95, "r²SCAN+rVV10": -2.19, "PBEsol": -1.76}, {"member": "Sc", "note": "Its charge is +1. r²SCAN's cells give -1.35, -0.98 and -0.48.", "r²SCAN": -0.94, "r²SCAN+rVV10": -1.1, "PBEsol": -0.87}, {"member": "Ti", "r²SCAN": 1.1, "r²SCAN+rVV10": 0.98, "PBEsol": 1.46}, {"member": "V", "note": "Its charge is +1 in r²SCAN and PBEsol; +2 in r²SCAN+rVV10. r²SCAN's cells give 1.96, 2.00 and 2.08.", "r²SCAN": 2.01, "r²SCAN+rVV10": 1.92, "PBEsol": 3.21}, {"member": "Cr", "note": "Its charge is +1. r²SCAN's cells give 1.70, 1.64 and 1.84.", "r²SCAN": 1.73, "r²SCAN+rVV10": 1.65, "PBEsol": 2.9}, {"member": "Mn", "note": "Its charge is +1 in r²SCAN and r²SCAN+rVV10; 0 in PBEsol. r²SCAN's cells give 1.81, 1.84 and 2.04. No lower charge than the stablest was tried.", "r²SCAN": 1.9, "r²SCAN+rVV10": 1.79, "PBEsol": 3.13}, {"member": "Fe", "note": "Its charge is +1. r²SCAN's cells give 2.90, 2.92 and 3.02.", "r²SCAN": 2.95, "r²SCAN+rVV10": 2.88, "PBEsol": 3.81}, {"member": "Co", "note": "Its charge is +1. r²SCAN's cells give 2.51, 2.67 and 2.65.", "r²SCAN": 2.61, "r²SCAN+rVV10": 2.56, "PBEsol": 3.63}, {"member": "Ni", "note": "Its charge is +1. r²SCAN's cells give 2.50, 2.60 and 2.60.", "r²SCAN": 2.57, "r²SCAN+rVV10": 2.5, "PBEsol": 3.13}, {"member": "Cu", "note": "Its charge is +1. r²SCAN's cells give 2.07, 2.09 and 2.22.", "r²SCAN": 2.13, "r²SCAN+rVV10": 2.06, "PBEsol": 2.27}, {"member": "Zn", "note": "No lower charge than the stablest was tried.", "r²SCAN": 1.41, "r²SCAN+rVV10": 1.37, "PBEsol": 1.56}, {"member": "Ga", "r²SCAN": 0.97, "r²SCAN+rVV10": 0.85, "PBEsol": 0.97}, {"member": "Ge", "note": "Its charge is +1 in r²SCAN and r²SCAN+rVV10; 0 in PBEsol. r²SCAN's cells give 3.00, 3.05 and 3.02. No lower charge than the stablest was tried.", "r²SCAN": 3.02, "r²SCAN+rVV10": 2.85, "PBEsol": 2.89}, {"member": "Rb", "note": "Its charge is +1. r²SCAN's cells give -2.74, -2.72 and -2.52.", "r²SCAN": -2.66, "r²SCAN+rVV10": -2.88, "PBEsol": -2.39}, {"member": "Sr", "note": "Its charge is +2. r²SCAN's cells give -2.56, -2.46 and -2.15.", "r²SCAN": -2.39, "r²SCAN+rVV10": -2.67, "PBEsol": -2.12}, {"member": "Y", "r²SCAN": -1.55, "r²SCAN+rVV10": -1.72, "PBEsol": -1.39}, {"member": "Zr", "note": "Its charge is +1. r²SCAN's cells give 1.19, 1.32 and 0.67. The cells are too small for a higher charge, which may be stabler.", "r²SCAN": 1.06, "r²SCAN+rVV10": 0.93, "PBEsol": 1.43}, {"member": "Nb", "note": "Its charge is +1 in r²SCAN and r²SCAN+rVV10; 0 in PBEsol. r²SCAN's cells give 3.70, 3.83 and 3.33. No lower charge than the stablest was tried. Some have doubts on their site or state.", "r²SCAN": 3.62, "r²SCAN+rVV10": 3.51, "PBEsol": 3.88}, {"member": "Mo", "note": "Its charge is +1. r²SCAN's cells give 4.20, 4.24 and 4.35.", "r²SCAN": 4.26, "r²SCAN+rVV10": 4.22, "PBEsol": 5.59}, {"member": "Ru", "note": "Its charge is +1 in r²SCAN and r²SCAN+rVV10; 0 in PBEsol. r²SCAN's cells give 4.62, 4.69 and 4.76.", "r²SCAN": 4.69, "r²SCAN+rVV10": 4.68, "PBEsol": 5.75}, {"member": "Rh", "r²SCAN": 3.72, "r²SCAN+rVV10": 3.7, "PBEsol": 4.67}, {"member": "Pd", "note": "Its charge is 0. r²SCAN's cells give 2.94, 2.87 and 2.92.", "r²SCAN": 2.91, "r²SCAN+rVV10": 2.92, "PBEsol": 3.17}, {"member": "Ag", "r²SCAN": 1.72, "r²SCAN+rVV10": 1.67, "PBEsol": 2.11}, {"member": "Cd", "note": "No lower charge than the stablest was tried.", "r²SCAN": 1.01, "r²SCAN+rVV10": 0.96, "PBEsol": 1.22}, {"member": "In", "note": "Its charge is +1. r²SCAN's cells give 0.26, 0.27 and 0.48.", "r²SCAN": 0.34, "r²SCAN+rVV10": 0.2, "PBEsol": 0.55}, {"member": "Sn", "note": "Its charge is +1. r²SCAN's cells give 2.08, 2.12 and 2.09.", "r²SCAN": 2.1, "r²SCAN+rVV10": 1.93, "PBEsol": 2.31}, {"member": "Sb", "note": "Its charge is 0. r²SCAN's cells give 2.66, 2.73 and 2.64.", "r²SCAN": 2.67, "r²SCAN+rVV10": 2.55, "PBEsol": 3.25}, {"member": "Cs", "note": "Its charge is +1. r²SCAN's cells give -2.92, -2.88 and -2.77.", "r²SCAN": -2.86, "r²SCAN+rVV10": -3.16, "PBEsol": -2.56}, {"member": "Ba", "note": "Its charge is +2. r²SCAN's cells give -2.91, -2.91 and -2.70.", "r²SCAN": -2.84, "r²SCAN+rVV10": -3.15, "PBEsol": -2.45}, {"member": "La", "note": "Its charge is +1. r²SCAN's cells give -1.79, -1.96 and -1.64.", "r²SCAN": -1.79, "r²SCAN+rVV10": -1.99, "PBEsol": -1.56}, {"member": "Hf", "note": "Its charge is +1. r²SCAN's cells give 1.74, 1.54 and 0.85.", "r²SCAN": 1.38, "r²SCAN+rVV10": 1.25, "PBEsol": 1.64}, {"member": "Ta", "note": "Its charge is 0 in r²SCAN and r²SCAN+rVV10; +1 in PBEsol. r²SCAN's cells give 3.24, 3.84 and 3.40. No lower charge than the stablest was tried.", "r²SCAN": 3.49, "r²SCAN+rVV10": 3.48, "PBEsol": 3.73}, {"member": "W", "note": "Its charge is 0. r²SCAN's cells give 6.36, 5.94 and 5.84. No lower charge than the stablest was tried. Some have doubts on their site or state.", "r²SCAN": 6.05, "r²SCAN+rVV10": 6.06, "PBEsol": 6.39}, {"member": "Re", "note": "Its charge is 0. r²SCAN's cells give 6.41, 6.57 and 6.10. No lower charge than the stablest was tried. Some have doubts on their site or state.", "r²SCAN": 6.36, "r²SCAN+rVV10": 6.42, "PBEsol": 6.73}, {"member": "Os", "note": "Its charge is 0. r²SCAN's cells give 6.25, 6.10 and 5.72.", "r²SCAN": 6.02, "r²SCAN+rVV10": 6.1, "PBEsol": 6.32}, {"member": "Ir", "note": "Its charge is 0. r²SCAN's cells give 5.19, 5.08 and 4.85.", "r²SCAN": 5.04, "r²SCAN+rVV10": 5.13, "PBEsol": 5.43}, {"member": "Pt", "note": "Its charge is 0. r²SCAN's cells give 3.79, 3.58 and 3.55.", "r²SCAN": 3.64, "r²SCAN+rVV10": 3.7, "PBEsol": 3.77}, {"member": "Au", "note": "Its charge is 0 in r²SCAN; +1 in r²SCAN+rVV10 and PBEsol. r²SCAN's cells give 3.05, 3.08 and 3.06.", "r²SCAN": 3.06, "r²SCAN+rVV10": 3.08, "PBEsol": 3.27}, {"member": "Tl", "note": "Its charge is +1. r²SCAN's cells give -0.29, -0.29 and -0.09.", "r²SCAN": -0.22, "r²SCAN+rVV10": -0.35, "PBEsol": 0.07}, {"member": "Pb", "r²SCAN": 1.54, "r²SCAN+rVV10": 1.38, "PBEsol": 1.95}, {"member": "Bi", "note": "Its charge is 0 in r²SCAN and r²SCAN+rVV10; +1 in PBEsol. r²SCAN's cells give 2.42, 2.50 and 2.40.", "r²SCAN": 2.44, "r²SCAN+rVV10": 2.29, "PBEsol": 3.01}], "agreement": {"margin": 0.2, "all methods": {"on_each_member's_sign": {"agree": 44, "disagree": 0, "too_close_to_tell": 3}, "on_each_pair's_order": {"agree": 982, "disagree": 11, "too_close_to_tell": 88}}, "r²SCAN+rVV10 against r²SCAN": {"on_each_member's_sign": {"agree": 45, "disagree": 0, "too_close_to_tell": 2}, "on_each_pair's_order": {"agree": 1030, "disagree": 0, "too_close_to_tell": 51}, "mean_difference": -0.101, "mean_absolute_difference_as_percent_of_the_mean_size": 4.7, "mean_absolute_difference_in_changes_between_members_as_percent_of_their_mean_size": 3.8}, "PBEsol against r²SCAN": {"on_each_member's_sign": {"agree": 45, "disagree": 0, "too_close_to_tell": 2}, "on_each_pair's_order": {"agree": 982, "disagree": 11, "too_close_to_tell": 88}, "mean_difference": 0.394, "mean_absolute_difference_as_percent_of_the_mean_size": 16.3, "mean_absolute_difference_in_changes_between_members_as_percent_of_their_mean_size": 12.9}}}, {"quantity": "the energy of solution from the free atom, at the stablest charge with the Fermi level at mid-gap, in eV", "methods_and_checks": ["Plane-wave PAW DFT, at Γ, as means over one to four periodic amorphous cells. The cells were quenched by a learned potential, or built by bond switching with an assumed chemistry and annealed by one, and then relaxed by DFT. r²SCAN found the structures. The other methods are single points at its lowest sites and its one or two highest tops, and may themselves prefer others. DD-PBE0 is PBE0 with 1/ε∞ of exact exchange. The guest is one added atom, and a charge is the whole cell's. No energy of solution was checked against a measurement. Mid-gap is at another absolute energy in each film. A missed site leaves an energy too high, most often for a metal that reacts with the film."], "members": [{"member": "Li", "note": "Its charge is +1. r²SCAN's cells give -3.59, -3.50 and -3.42.", "r²SCAN": -3.5, "r²SCAN+rVV10": -3.64, "PBEsol": -3.49, "DD-PBE0": -4.12}, {"member": "Be", "note": "Its charge is 0 in r²SCAN, r²SCAN+rVV10, PBEsol and HSE06; +2 in DD-PBE0. r²SCAN's cells give -3.12, -3.37 and -3.01. No lower charge than the stablest was tried.", "r²SCAN": -3.17, "r²SCAN+rVV10": -3.29, "PBEsol": -3.3, "DD-PBE0": -3.55}, {"member": "Na", "note": "Its charge is +1. r²SCAN's cells give -3.01, -3.03 and -2.91.", "r²SCAN": -2.99, "r²SCAN+rVV10": -3.17, "PBEsol": -2.86, "DD-PBE0": -3.56}, {"member": "Mg", "note": "Its charge is +2. r²SCAN's cells give -1.88, -1.71 and -1.67.", "r²SCAN": -1.75, "r²SCAN+rVV10": -2.05, "PBEsol": -1.62, "DD-PBE0": -2.87}, {"member": "Al", "note": "Its charge is +1. r²SCAN's cells give -2.03, -2.23 and -2.50.", "r²SCAN": -2.25, "r²SCAN+rVV10": -2.53, "PBEsol": -2.46, "DD-PBE0": -2.64}, {"member": "K", "r²SCAN": -3.4, "r²SCAN+rVV10": -3.66, "PBEsol": -3.24, "DD-PBE0": -3.92}, {"member": "Ca", "note": "Its charge is +2. r²SCAN's cells give -4.08, -4.12 and -3.97.", "r²SCAN": -4.06, "r²SCAN+rVV10": -4.42, "PBEsol": -3.87, "DD-PBE0": -4.99}, {"member": "Sc", "note": "Its charge is +1 in r²SCAN, r²SCAN+rVV10, PBEsol and HSE06; +2 in DD-PBE0. r²SCAN's cells give -5.36, -4.99 and -4.49.", "r²SCAN": -4.95, "r²SCAN+rVV10": -5.29, "PBEsol": -5.4, "DD-PBE0": -4.81}, {"member": "Ti", "note": "Its charge is +1 in r²SCAN, r²SCAN+rVV10 and PBEsol; +2 in HSE06 and DD-PBE0. r²SCAN's cells give -3.39, -3.86 and -3.39.", "r²SCAN": -3.55, "r²SCAN+rVV10": -3.9, "PBEsol": -4.36, "DD-PBE0": -4.46}, {"member": "V", "note": "Its charge is +1 in r²SCAN and PBEsol; +2 in r²SCAN+rVV10, HSE06 and DD-PBE0. r²SCAN's cells give -2.69, -2.65 and -2.57.", "r²SCAN": -2.64, "r²SCAN+rVV10": -2.99, "PBEsol": -2.76, "DD-PBE0": -3.92}, {"member": "Cr", "note": "Its charge is +1. r²SCAN's cells give -1.79, -1.85 and -1.65.", "r²SCAN": -1.76, "r²SCAN+rVV10": -2.09, "PBEsol": -1.84, "DD-PBE0": -2.3}, {"member": "Mn", "note": "No lower charge than the stablest was tried.", "r²SCAN": -1.33, "r²SCAN+rVV10": -1.67, "PBEsol": -1.42, "DD-PBE0": -2.21}, {"member": "Fe", "note": "Its charge is +1 in r²SCAN, r²SCAN+rVV10, PBEsol and HSE06; +2 in DD-PBE0. r²SCAN's cells give -1.73, -1.70 and -1.60.", "r²SCAN": -1.68, "r²SCAN+rVV10": -2.01, "PBEsol": -1.85, "DD-PBE0": -2.01}, {"member": "Co", "note": "Its charge is +1. r²SCAN's cells give -2.11, -1.95 and -1.98.", "r²SCAN": -2.02, "r²SCAN+rVV10": -2.33, "PBEsol": -2.19, "DD-PBE0": -1.82}, {"member": "Ni", "note": "Its charge is +1. r²SCAN's cells give -2.09, -1.99 and -1.99.", "r²SCAN": -2.02, "r²SCAN+rVV10": -2.35, "PBEsol": -2.33, "DD-PBE0": -1.99}, {"member": "Cu", "note": "Its charge is +1. r²SCAN's cells give -1.83, -1.81 and -1.68.", "r²SCAN": -1.77, "r²SCAN+rVV10": -2.07, "PBEsol": -1.81, "DD-PBE0": -1.98}, {"member": "Zn", "note": "Its charge is 0. r²SCAN's cells give -0.09, -0.04 and -0.06. No lower charge than the stablest was tried.", "r²SCAN": -0.06, "r²SCAN+rVV10": -0.31, "PBEsol": -0.02, "DD-PBE0": 0.16}, {"member": "Ga", "note": "Its charge is +1. r²SCAN's cells give -1.91, -1.91 and -1.77.", "r²SCAN": -1.86, "r²SCAN+rVV10": -2.18, "PBEsol": -2.09, "DD-PBE0": -2.36}, {"member": "Ge", "note": "Its charge is +1 in r²SCAN, r²SCAN+rVV10, HSE06 and DD-PBE0; 0 in PBEsol. r²SCAN's cells give -0.88, -0.82 and -0.86. No lower charge than the stablest was tried.", "r²SCAN": -0.85, "r²SCAN+rVV10": -1.21, "PBEsol": -1.26, "DD-PBE0": -1.23}, {"member": "Rb", "note": "Its charge is +1. r²SCAN's cells give -3.48, -3.46 and -3.26.", "r²SCAN": -3.4, "r²SCAN+rVV10": -3.71, "PBEsol": -3.22, "DD-PBE0": -3.93}, {"member": "Sr", "r²SCAN": -4.22, "r²SCAN+rVV10": -4.64, "PBEsol": -3.93, "DD-PBE0": -5.16}, {"member": "Y", "note": "Its charge is +1. r²SCAN's cells give -5.89, -5.80 and -5.28.", "r²SCAN": -5.66, "r²SCAN+rVV10": -6.06, "PBEsol": -6.0, "DD-PBE0": -5.92}, {"member": "Zr", "note": "Its charge is +1. r²SCAN's cells give -4.48, -4.35 and -5.00. The cells are too small for a higher charge, which may be stabler.", "r²SCAN": -4.61, "r²SCAN+rVV10": -5.03, "PBEsol": -5.36, "DD-PBE0": -4.99}, {"member": "Nb", "note": "Its charge is +1 in r²SCAN, r²SCAN+rVV10 and HSE06; 0 in PBEsol; +2 in DD-PBE0. r²SCAN's cells give -2.72, -2.59 and -3.09. No lower charge than the stablest was tried. Some have doubts on their site or state.", "r²SCAN": -2.8, "r²SCAN+rVV10": -3.25, "PBEsol": -3.82, "DD-PBE0": -3.63}, {"member": "Mo", "r²SCAN": -1.35, "r²SCAN+rVV10": -1.77, "PBEsol": -1.52, "DD-PBE0": -1.88}, {"member": "Ru", "note": "Its charge is +1 in r²SCAN, r²SCAN+rVV10, HSE06 and DD-PBE0; 0 in PBEsol. r²SCAN's cells give -1.66, -1.59 and -1.51.", "r²SCAN": -1.58, "r²SCAN+rVV10": -1.99, "PBEsol": -2.02, "DD-PBE0": -1.99}, {"member": "Rh", "note": "Its charge is +1 in r²SCAN, r²SCAN+rVV10, HSE06 and DD-PBE0; 0 in PBEsol. r²SCAN's cells give -1.72, -1.69 and -1.65.", "r²SCAN": -1.69, "r²SCAN+rVV10": -2.09, "PBEsol": -2.0, "DD-PBE0": -2.01}, {"member": "Pd", "note": "Its charge is 0 in r²SCAN, r²SCAN+rVV10 and PBEsol; +1 in HSE06 and DD-PBE0. r²SCAN's cells give -1.15, -1.23 and -1.18.", "r²SCAN": -1.19, "r²SCAN+rVV10": -1.52, "PBEsol": -1.27, "DD-PBE0": -1.3}, {"member": "Ag", "note": "Its charge is +1. r²SCAN's cells give -1.18, -1.17 and -1.10.", "r²SCAN": -1.15, "r²SCAN+rVV10": -1.5, "PBEsol": -0.98, "DD-PBE0": -1.61}, {"member": "Cd", "note": "Its charge is 0 in r²SCAN, r²SCAN+rVV10, PBEsol and HSE06; +1 in DD-PBE0. r²SCAN's cells give -0.09, -0.02 and -0.05. No lower charge than the stablest was tried.", "r²SCAN": -0.06, "r²SCAN+rVV10": -0.37, "PBEsol": 0.02, "DD-PBE0": 0.07}, {"member": "In", "note": "Its charge is +1. r²SCAN's cells give -2.14, -2.13 and -1.92.", "r²SCAN": -2.06, "r²SCAN+rVV10": -2.44, "PBEsol": -2.18, "DD-PBE0": -2.48}, {"member": "Sn", "note": "Its charge is +1. r²SCAN's cells give -1.04, -1.01 and -1.04.", "r²SCAN": -1.03, "r²SCAN+rVV10": -1.46, "PBEsol": -1.26, "DD-PBE0": -1.36}, {"member": "Sb", "note": "Its charge is 0 in r²SCAN, r²SCAN+rVV10, PBEsol and HSE06; +1 in DD-PBE0. r²SCAN's cells give 0.12, 0.19 and 0.10.", "r²SCAN": 0.13, "r²SCAN+rVV10": -0.25, "PBEsol": 0.15, "DD-PBE0": 0.21}, {"member": "Cs", "note": "Its charge is +1. r²SCAN's cells give -3.60, -3.55 and -3.45.", "r²SCAN": -3.53, "r²SCAN+rVV10": -3.92, "PBEsol": -3.34, "DD-PBE0": -4.02}, {"member": "Ba", "r²SCAN": -4.86, "r²SCAN+rVV10": -5.35, "PBEsol": -4.57, "DD-PBE0": -5.84}, {"member": "La", "note": "Its charge is +1. r²SCAN's cells give -5.72, -5.89 and -5.57.", "r²SCAN": -5.72, "r²SCAN+rVV10": -6.2, "PBEsol": -6.31, "DD-PBE0": -5.93}, {"member": "Hf", "note": "Its charge is +1 in r²SCAN, r²SCAN+rVV10, PBEsol and HSE06; +2 in DD-PBE0. r²SCAN's cells give -4.62, -4.82 and -5.52.", "r²SCAN": -4.99, "r²SCAN+rVV10": -5.44, "PBEsol": -5.42, "DD-PBE0": -5.17}, {"member": "Ta", "note": "Its charge is 0 in r²SCAN, r²SCAN+rVV10 and HSE06; +1 in PBEsol and DD-PBE0. r²SCAN's cells give -4.68, -4.08 and -4.52. No lower charge than the stablest was tried.", "r²SCAN": -4.43, "r²SCAN+rVV10": -4.83, "PBEsol": -5.2, "DD-PBE0": -3.58}, {"member": "W", "note": "Its charge is 0 in r²SCAN, r²SCAN+rVV10 and PBEsol; +1 in HSE06; +2 in DD-PBE0. r²SCAN's cells give -1.56, -1.98 and -2.08. No lower charge than the stablest was tried. Some have doubts on their site or state.", "r²SCAN": -1.88, "r²SCAN+rVV10": -2.29, "PBEsol": -2.75, "DD-PBE0": -1.87}, {"member": "Re", "note": "Its charge is 0 in r²SCAN, r²SCAN+rVV10 and PBEsol; +1 in HSE06; +2 in DD-PBE0. r²SCAN's cells give -1.09, -0.93 and -1.40. No lower charge than the stablest was tried. Some have doubts on their site or state.", "r²SCAN": -1.14, "r²SCAN+rVV10": -1.54, "PBEsol": -2.06, "DD-PBE0": -0.53}, {"member": "Os", "note": "Its charge is 0 in r²SCAN, r²SCAN+rVV10, PBEsol and HSE06; +1 in DD-PBE0. r²SCAN's cells give -1.83, -1.98 and -2.37.", "r²SCAN": -2.06, "r²SCAN+rVV10": -2.46, "PBEsol": -3.14, "DD-PBE0": -1.08}, {"member": "Ir", "note": "Its charge is 0 in r²SCAN, r²SCAN+rVV10, PBEsol and HSE06; +1 in DD-PBE0. r²SCAN's cells give -1.91, -2.02 and -2.26. Some have doubts on their site or state.", "r²SCAN": -2.06, "r²SCAN+rVV10": -2.45, "PBEsol": -2.95, "DD-PBE0": -1.25}, {"member": "Pt", "note": "Its charge is 0 in r²SCAN, r²SCAN+rVV10, PBEsol and HSE06; +1 in DD-PBE0. r²SCAN's cells give -1.88, -2.08 and -2.12.", "r²SCAN": -2.03, "r²SCAN+rVV10": -2.41, "PBEsol": -2.64, "DD-PBE0": -1.18}, {"member": "Au", "note": "Its charge is 0 in r²SCAN; +1 in r²SCAN+rVV10, PBEsol, HSE06 and DD-PBE0. r²SCAN's cells give -0.38, -0.35 and -0.37.", "r²SCAN": -0.37, "r²SCAN+rVV10": -0.74, "PBEsol": -0.46, "DD-PBE0": -0.52}, {"member": "Tl", "note": "Its charge is +1. r²SCAN's cells give -2.37, -2.37 and -2.17.", "r²SCAN": -2.31, "r²SCAN+rVV10": -2.71, "PBEsol": -2.32, "DD-PBE0": -2.68}, {"member": "Pb", "r²SCAN": -1.27, "r²SCAN+rVV10": -1.72, "PBEsol": -1.39, "DD-PBE0": -1.55}, {"member": "Bi", "note": "Its charge is 0 in r²SCAN and r²SCAN+rVV10; +1 in PBEsol, HSE06 and DD-PBE0. r²SCAN's cells give 0.14, 0.22 and 0.12.", "r²SCAN": 0.16, "r²SCAN+rVV10": -0.25, "PBEsol": 0.11, "DD-PBE0": -0.01}]}]}